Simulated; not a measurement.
{"formula": "CsLu2F7", "space_group": "Cmmm", "property": "effective masses", "method": {"name": "r²SCAN without spin–orbit coupling or phonons, as the bare bands' conductivity masses, averaged over each edge's carriers at 300 K", "program": "The DFT code and BoltzTraP2 26.3.1", "known_error": "We have no test on bands as narrow as its holes', whose masses depend strongly on the functional, and whose real carriers often hop as small polarons, while in our tests the electrons' masses of 12 semiconductors were 8% off HSE06's."}, "notes": ["A carrier's mass is the harmonic mean over directions.", "The distance to the next band is the least at one k-point, among the states within 0.1 eV of the edge.", "Spin–orbit coupling on its heavy atoms can change the masses markedly.", "r²SCAN puts lutetium's filled 4f level too high, so it may form the valence top here or mix into it, where a real crystal's doesn't.", "Coordinates of k are in the reciprocal axes of the conventional cell.", "The remaining notes are on the crystal's structure and ground state.", "r²SCAN puts Lu's filled 4f levels above fluorine's 2p band, so a fluoride's gap can be too narrow in r²SCAN. In our tests two Lu fluorides' gaps lay 1.2 to 1.3 eV under those with Y in place of Lu, against 0.2 to 0.3 in HSE06.", "The gap of a halide in r²SCAN is typically 25 to 35% too narrow, by our tests."], "caution": "Some of these results are doubtful; see the notes after them.", "values": {"electron_mass_mₑ": 0.54, "electron_masses_by_direction_mₑ": {"along a": 0.53, "along c": 0.54, "along b": 0.56}, "electron_density_of_states_mass_mₑ": 0.54, "effective_density_of_conduction_states_at_300_K_per_cm3": 9.8e+18, "conduction_bottom_at": "Γ", "distance_to_the_next_conduction_band_eV": 1.51, "hole_mass_mₑ": 6.2, "hole_masses_by_direction_mₑ": {"along a": 4.4, "along c": 7.2, "along b": 8.4}, "hole_density_of_states_mass_mₑ": 12, "effective_density_of_valence_states_at_300_K_per_cm3": 1e+21, "valence_top_at": "zone-boundary point k = (0, 1, 0)", "distance_to_the_next_valence_band_eV": 0.0}, "structure": {"cell": {"a": 6.869, "b": 11.384, "c": 4.311}, "sites": [["Cs", "2a", 0, 0, 0], ["Lu", "4j", 0, 0.3086, 0.5], ["F", "2c", 0.5, 0, 0.5], ["F", "4i", 0, 0.3011, 0], ["F", "8q", 0.1889, 0.1493, 0.5]], "relaxed_in": "r²SCAN", "starting_structure": "a guess, made by putting other elements into another crystal's structure, and relaxing or resizing it with learned potentials"}, "ground_state": {"method": "r²SCAN", "program": "dft", "energy_above_hull_meV_per_atom": 0, "magnetic_order": "none"}, "notes_on_the_results": {"notes": ["HSE06 puts the valence top at zone-boundary point k = (0.5, 0.5, 0.5), so the holes' masses may differ from these.", "With spin–orbit coupling the valence top is at Γ, so the holes' masses may differ from these."]}, "run_times": {"this_property": ["r²SCAN single point with band energies, 2 runs (10 atoms, 48 k-points): 14 s (bands at 60 k-points) and 20 s (bands at 114 k-points) on 4 vCPUs (Intel Xeon).", "r²SCAN single point with band energies, 3 runs (10 atoms, 48 k-points): from 5 s (bands at 245 k-points) to 18 s (bands at 320 k-points) on 16 vCPUs, summing to 30 s.", "BoltzTraP2, band interpolation and Boltzmann transport (10 atoms, 14 bands, 387 irreducible k-points): 8 s on 4 vCPUs (Intel Xeon).", "Together these used 11 vCPU-minutes."]}}